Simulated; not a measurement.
{"series": "Selective deposition: Mo(NtBu)₂(NMe₂)₂ [bis(tert-butylimido)bis(dimethylamido)molybdenum] on a layer of AcOH [acetic acid] on each surface", "what_changes": "the surface", "about": "These values are gathered from the members' own records, and the series may have further members that aren't given here. A pair of members is compared in the methods that have both. The methods disagree on it if two put it in opposite orders, each by more than any stated margin, and it's otherwise too close to tell if one is within that margin. Signs are counted likewise. A percentage is null where the mean size is within the margin. Agreement between methods doesn't show that they're right.", "quantities": [{"quantity": "the whole precursor's adsorption energy on the full layer, in eV", "methods_and_checks": ["Plane-wave PAW DFT on slabs in the DFT code. Learned potentials proposed the structures, r²SCAN+rVV10 converged them, and any other method is a single point on those. Energies have no zero-point terms. Each member has the fastest of its searched reactions, by transition-state theory at 250 °C and 10 Pa, so the sort can change along the series. A product can fall back until its by-product leaves, or until a further step uses it up, which is assumed to take a second. An H atom that splits off an arriving molecule on a metal is assumed not to return. The layer is one packing in a small periodic cell, on an ideal slab, and a missing molecule repeats in every cell. A real layer has a range of gaps, and boundaries and dirt, and can spread aside to make room. A co-reactant can also change it, as by hydrolysing a silane's remaining ligands. So these numbers don't say whether a real film grows. No barrier in a layer has been checked against a measurement. Forty cases on layers were searched again, from another seed and with twice the effort. In r²SCAN+rVV10, 76 bound states moved by 0.06 eV on average (5% of the binding), and three were lower by 0.2 to 0.9 eV. 126 reactions' tops moved by 0.15 eV (13% of their mean distance from the gas's level): 12 were lower by 0.2 to 1.3 eV, and 14 higher by 0.2 to 1.0. So the fastest rate at 250 °C moved over a hundredfold on 17 of 75 faces. Both searches share their potentials and their rules for sites, and can miss the same path. These are calculated steps on ideal slabs, and no forecast of whether or where a film grows, even where the methods agree. A rule that we built on such steps called 22 of 50 published cases of selective deposition rightly (44%), where always saying “no selectivity” gets 25."], "members": [{"member": "amorphous Al₂O₃ with 7.2 OH per nm²", "r²SCAN+rVV10": -0.85, "rev-vdW-DF2": -0.73, "optB88-vdW": -1.14, "HSE06-D3(BJ)": -0.88, "ωB97M-V": -0.96}, {"member": "amorphous SiO₂ with 4.1 OH per nm²", "r²SCAN+rVV10": -0.88, "rev-vdW-DF2": -0.77, "optB88-vdW": -1.18, "HSE06-D3(BJ)": -0.93, "ωB97M-V": -0.97}, {"member": "amorphous Si₃N₄ with 4.3 NH₂ and 4.3 NH per nm²", "r²SCAN+rVV10": -0.95, "rev-vdW-DF2": -0.81, "optB88-vdW": -1.27, "HSE06-D3(BJ)": -0.98, "ωB97M-V": -1.07}, {"member": "bare TiN(100)", "r²SCAN+rVV10": -0.61, "rev-vdW-DF2": -0.48, "optB88-vdW": -0.82}, {"member": "bare W(110)", "r²SCAN+rVV10": -0.69, "rev-vdW-DF2": -0.57, "optB88-vdW": -0.9}]}, {"quantity": "the energy of the fastest reaction's top on the full layer, from the reactants, in eV", "methods_and_checks": ["Plane-wave PAW DFT on slabs in the DFT code. Learned potentials proposed the structures, r²SCAN+rVV10 converged them, and any other method is a single point on those. Energies have no zero-point terms. Each member has the fastest of its searched reactions, by transition-state theory at 250 °C and 10 Pa, so the sort can change along the series. A product can fall back until its by-product leaves, or until a further step uses it up, which is assumed to take a second. An H atom that splits off an arriving molecule on a metal is assumed not to return. The layer is one packing in a small periodic cell, on an ideal slab, and a missing molecule repeats in every cell. A real layer has a range of gaps, and boundaries and dirt, and can spread aside to make room. A co-reactant can also change it, as by hydrolysing a silane's remaining ligands. So these numbers don't say whether a real film grows. No barrier in a layer has been checked against a measurement. Forty cases on layers were searched again, from another seed and with twice the effort. In r²SCAN+rVV10, 76 bound states moved by 0.06 eV on average (5% of the binding), and three were lower by 0.2 to 0.9 eV. 126 reactions' tops moved by 0.15 eV (13% of their mean distance from the gas's level): 12 were lower by 0.2 to 1.3 eV, and 14 higher by 0.2 to 1.0. So the fastest rate at 250 °C moved over a hundredfold on 17 of 75 faces. Both searches share their potentials and their rules for sites, and can miss the same path. These are calculated steps on ideal slabs, and no forecast of whether or where a film grows, even where the methods agree. A rule that we built on such steps called 22 of 50 published cases of selective deposition rightly (44%), where always saying “no selectivity” gets 25."], "members": [{"member": "amorphous Al₂O₃ with 7.2 OH per nm²", "note": "O–H* + Mo(NtBu)₂(NMe₂)₂ → O–Mo(NtBu)₂(NMe₂)* + HNMe₂. Somewhere on its path inhibitors have moved across the face, with no barrier calculated for that. Somewhere on its path other bonds changed too, or an inhibitor was pushed up.", "r²SCAN+rVV10": 1.83, "rev-vdW-DF2": 2.08, "optB88-vdW": 1.54, "HSE06-D3(BJ)": 2.07, "ωB97M-V": 1.77}, {"member": "amorphous SiO₂ with 4.1 OH per nm²", "note": "O–H* + Mo(NtBu)₂(NMe₂)₂ → O–Mo(NtBu)₂(NMe₂)* + HNMe₂.", "r²SCAN+rVV10": -0.28, "rev-vdW-DF2": -0.08, "optB88-vdW": -0.48, "HSE06-D3(BJ)": -0.14, "ωB97M-V": -0.3}, {"member": "amorphous Si₃N₄ with 4.3 NH₂ and 4.3 NH per nm²", "note": "N–H* + Mo(NtBu)₂(NMe₂)₂ → N–Mo(NtBu)₂(NMe₂)* + HNMe₂.", "r²SCAN+rVV10": 1.22, "rev-vdW-DF2": 1.54, "optB88-vdW": 0.94, "HSE06-D3(BJ)": 1.43, "ωB97M-V": 0.98}, {"member": "bare TiN(100)", "note": "[C₂H₃O₂]* + Mo(NtBu)₂(NMe₂)₂ → NMe₂* + [C₂H₃O₂]Mo(NtBu)₂(NMe₂)*, where the inhibitor's group is in square brackets. Its top is a constrained structure, and no saddle.", "r²SCAN+rVV10": 3.3, "rev-vdW-DF2": 3.74, "optB88-vdW": 3.17}, {"member": "bare W(110)", "note": "[C₂H₃O₂]* + Mo(NtBu)₂(NMe₂)₂ → NMe₂* + [C₂H₃O₂]Mo(NtBu)₂(NMe₂)*, where the inhibitor's group is in square brackets. Its top is a constrained structure, and no saddle.", "r²SCAN+rVV10": 6.6, "rev-vdW-DF2": 6.84, "optB88-vdW": 6.27}]}, {"quantity": "the whole precursor's adsorption energy on the layer with one molecule missing, in eV", "methods_and_checks": ["Plane-wave PAW DFT on slabs in the DFT code. Learned potentials proposed the structures, r²SCAN+rVV10 converged them, and any other method is a single point on those. Energies have no zero-point terms. Each member has the fastest of its searched reactions, by transition-state theory at 250 °C and 10 Pa, so the sort can change along the series. A product can fall back until its by-product leaves, or until a further step uses it up, which is assumed to take a second. An H atom that splits off an arriving molecule on a metal is assumed not to return. The layer is one packing in a small periodic cell, on an ideal slab, and a missing molecule repeats in every cell. A real layer has a range of gaps, and boundaries and dirt, and can spread aside to make room. A co-reactant can also change it, as by hydrolysing a silane's remaining ligands. So these numbers don't say whether a real film grows. No barrier in a layer has been checked against a measurement. Forty cases on layers were searched again, from another seed and with twice the effort. In r²SCAN+rVV10, 76 bound states moved by 0.06 eV on average (5% of the binding), and three were lower by 0.2 to 0.9 eV. 126 reactions' tops moved by 0.15 eV (13% of their mean distance from the gas's level): 12 were lower by 0.2 to 1.3 eV, and 14 higher by 0.2 to 1.0. So the fastest rate at 250 °C moved over a hundredfold on 17 of 75 faces. Both searches share their potentials and their rules for sites, and can miss the same path. These are calculated steps on ideal slabs, and no forecast of whether or where a film grows, even where the methods agree. A rule that we built on such steps called 22 of 50 published cases of selective deposition rightly (44%), where always saying “no selectivity” gets 25."], "members": [{"member": "amorphous Al₂O₃ with 7.2 OH per nm²", "r²SCAN+rVV10": -1.13, "rev-vdW-DF2": -0.99, "optB88-vdW": -1.52, "HSE06-D3(BJ)": -1.2, "ωB97M-V": -1.31}, {"member": "amorphous SiO₂ with 4.1 OH per nm²", "r²SCAN+rVV10": -0.95, "rev-vdW-DF2": -0.81, "optB88-vdW": -1.3, "HSE06-D3(BJ)": -1.03, "ωB97M-V": -1.06}, {"member": "amorphous Si₃N₄ with 4.3 NH₂ and 4.3 NH per nm²", "r²SCAN+rVV10": -0.99, "rev-vdW-DF2": -0.84, "optB88-vdW": -1.27, "HSE06-D3(BJ)": -1.03, "ωB97M-V": -1.11}, {"member": "bare TiN(100)", "r²SCAN+rVV10": -1.14, "rev-vdW-DF2": -0.94, "optB88-vdW": -1.39}, {"member": "bare W(110)", "r²SCAN+rVV10": -0.61, "rev-vdW-DF2": -0.5, "optB88-vdW": -0.82}]}, {"quantity": "the energy of the fastest reaction's top on the layer with one molecule missing, from the reactants, in eV", "methods_and_checks": ["Plane-wave PAW DFT on slabs in the DFT code. Learned potentials proposed the structures, r²SCAN+rVV10 converged them, and any other method is a single point on those. Energies have no zero-point terms. Each member has the fastest of its searched reactions, by transition-state theory at 250 °C and 10 Pa, so the sort can change along the series. A product can fall back until its by-product leaves, or until a further step uses it up, which is assumed to take a second. An H atom that splits off an arriving molecule on a metal is assumed not to return. The layer is one packing in a small periodic cell, on an ideal slab, and a missing molecule repeats in every cell. A real layer has a range of gaps, and boundaries and dirt, and can spread aside to make room. A co-reactant can also change it, as by hydrolysing a silane's remaining ligands. So these numbers don't say whether a real film grows. No barrier in a layer has been checked against a measurement. Forty cases on layers were searched again, from another seed and with twice the effort. In r²SCAN+rVV10, 76 bound states moved by 0.06 eV on average (5% of the binding), and three were lower by 0.2 to 0.9 eV. 126 reactions' tops moved by 0.15 eV (13% of their mean distance from the gas's level): 12 were lower by 0.2 to 1.3 eV, and 14 higher by 0.2 to 1.0. So the fastest rate at 250 °C moved over a hundredfold on 17 of 75 faces. Both searches share their potentials and their rules for sites, and can miss the same path. These are calculated steps on ideal slabs, and no forecast of whether or where a film grows, even where the methods agree. A rule that we built on such steps called 22 of 50 published cases of selective deposition rightly (44%), where always saying “no selectivity” gets 25."], "members": [{"member": "amorphous SiO₂ with 4.1 OH per nm²", "note": "O–H* + Mo(NtBu)₂(NMe₂)₂ → O–Mo(NtBu)₂(NMe₂)* + HNMe₂.", "r²SCAN+rVV10": -0.82, "rev-vdW-DF2": -0.76, "optB88-vdW": -1.21, "HSE06-D3(BJ)": -0.85, "ωB97M-V": -0.8}, {"member": "amorphous Si₃N₄ with 4.3 NH₂ and 4.3 NH per nm²", "note": "N–H* + Mo(NtBu)₂(NMe₂)₂ → N–Mo(NtBu)₂(NMe₂)* + HNMe₂.", "r²SCAN+rVV10": 0.53, "rev-vdW-DF2": 0.82, "optB88-vdW": 0.28, "HSE06-D3(BJ)": 0.62, "ωB97M-V": 0.3}, {"member": "bare TiN(100)", "note": "Mo(NtBu)₂(NMe₂)₂ → Mo(NtBu)₂(NMe₂)* + NMe₂*. Its top is a constrained structure, and no saddle.", "r²SCAN+rVV10": 1.01, "rev-vdW-DF2": 1.23, "optB88-vdW": 0.75}, {"member": "bare W(110)", "note": "Mo(NtBu)₂(NMe₂)₂ → Mo(NtBu)₂(NMe₂)* + NMe₂*. Its top is a constrained structure, and no saddle. Somewhere on its path inhibitors have moved across the face, with no barrier calculated for that.", "r²SCAN+rVV10": 3.9, "rev-vdW-DF2": 4.34, "optB88-vdW": 4.0}]}]}